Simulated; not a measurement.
{"series": "Reactions with N2H4 in the gas: oxidative addition, by its N–NH2", "what_changes": "the precursor, which may be a fragment of one or the product of its earlier exchanges, and may never have been made", "about": "These values are gathered from the members' own records, and the series may have further members that aren't given here. A pair of members is compared in the methods that have both. The methods disagree on it if two put it in opposite orders, each by more than any stated margin, and it's otherwise too close to tell if one is within that margin. Signs are counted likewise. A percentage is null where the mean size is within the margin. Agreement between methods doesn't show that they're right.", "quantities": [{"quantity": "the reaction's enthalpy at 298 K, in kJ/mol", "methods_and_checks": ["Single points in def2-TZVPD in PySCF, on ωB97X-D3(BJ) structures (or in a few cases ωB97X-V's) that the learned potential OrbMol-v2 proposed, with harmonic thermal terms. Each is one reaction of free molecules in the gas, which was listed by rule, and the pair may react faster in another way. Against measurements on small molecules, ωB97M-V missed three of our five marks. Its reaction enthalpies are off by 7 kJ/mol on average (8%) in 27 cases with no transition metal, which passed, and by 20 (24%) in 14 with one, which missed. Its 16 rates of abstraction are off threefold on average, which passed. Its 12 other rates are off twentyfold, and their changes between like cases by 106%, which missed. The worst are its only two of transition metals: Ti(NMe2)4 with NH3 is ten million times too slow, for no known reason, and Fe(CO)4 with H2, which changes spin, 20,000 times too fast. Its 20 activation energies are off by 7 kJ/mol (42%), which missed. In that order CCSD(T), which lacks that Ti case, is off by 6%, 16%, elevenfold, eightfold and 21%. Four more cases have no calculated rate. Nearly all the rates are of silanes and germanes, and none is of Mo, W, Ru, Rh or Ir, nor of an exchange between centres, a silylation, an addition to an oxo or a transfer of O."], "members": [{"member": "Co(CH2CHCH2)(CO)2 + N2H4 → Co(CH2CHCH2)(NH2)2(CO)2", "note": "Its own record has doubts.", "ωB97M-V": -4.2, "PW6B95-D3(BJ)": 8.5, "PBE0-D3(BJ)": 15.1, "r²SCAN-D4": -18.0}, {"member": "Co(CO)2(NO) + N2H4 → Co(NH2)2(CO)2(NO)", "note": "Its own record has doubts.", "ωB97M-V": -28.4, "PW6B95-D3(BJ)": -17.1, "PBE0-D3(BJ)": -8.3, "r²SCAN-D4": -35.0}, {"member": "Co(CO)3 + N2H4 → Co(NH2)2(CO)3", "note": "Its own record has doubts.", "ωB97M-V": -65.1, "PW6B95-D3(BJ)": -57.2, "PBE0-D3(BJ)": -51.3, "r²SCAN-D4": -91.6}, {"member": "CoCl2 + N2H4 → Co(NH2)2Cl2 (CoCl2 as a quartet) (Co(NH2)2Cl2 as a sextet)", "note": "Its own record has doubts.", "ωB97M-V": 63.5, "PW6B95-D3(BJ)": 36.8, "PBE0-D3(BJ)": 24.4, "r²SCAN-D4": -48.2}, {"member": "CoCp(CO) + N2H4 → Co(NH2)2Cp(CO) (Cp is cyclopentadienyl, C5H5) (CoCp(CO) as a triplet)", "note": "Its own record has doubts.", "ωB97M-V": -32.0, "PW6B95-D3(BJ)": -25.6, "PBE0-D3(BJ)": -20.5, "r²SCAN-D4": -92.4}, {"member": "Cu(acac) + N2H4 → Cu(acac)(NH2)2 (acac is acetylacetonate, C5H7O2)", "note": "Its own record has doubts.", "ωB97M-V": -23.6, "PW6B95-D3(BJ)": -37.2, "PBE0-D3(BJ)": -45.0, "r²SCAN-D4": -133.8}, {"member": "Cu(hfac) + N2H4 → Cu(hfac)(NH2)2 (hfac is hexafluoroacetylacetonate, C5HO2F6)", "note": "Its own record has doubts.", "ωB97M-V": -5.7, "PW6B95-D3(BJ)": -18.7, "PBE0-D3(BJ)": -26.5, "r²SCAN-D4": -117.5}, {"member": "CuCl + N2H4 → Cu(NH2)2Cl", "note": "Its own record has doubts.", "ωB97M-V": 1.8, "PW6B95-D3(BJ)": -18.4, "PBE0-D3(BJ)": -27.6, "r²SCAN-D4": -108.2}, {"member": "CuCp + N2H4 → Cu(NH2)2Cp (Cp is cyclopentadienyl, C5H5)", "note": "Its own record has doubts.", "ωB97M-V": -25.1, "PW6B95-D3(BJ)": -43.9, "PBE0-D3(BJ)": -53.5, "r²SCAN-D4": -143.1}, {"member": "CuI + N2H4 → Cu(NH2)2I", "note": "Its own record has doubts.", "ωB97M-V": -7.4, "PW6B95-D3(BJ)": -27.7, "PBE0-D3(BJ)": -37.0, "r²SCAN-D4": -116.4}, {"member": "Ir(C2H4)(acac) + N2H4 → Ir(C2H4)(acac)(NH2)2 (acac is acetylacetonate, C5H7O2)", "note": "Its own record has doubts.", "ωB97M-V": -207.9, "PW6B95-D3(BJ)": -205.7, "PBE0-D3(BJ)": -212.0, "r²SCAN-D4": -247.9}, {"member": "Ir(C2H4)Cp + N2H4 → Ir(C2H4)(NH2)2Cp (Cp is cyclopentadienyl, C5H5)", "ωB97M-V": -159.8, "PW6B95-D3(BJ)": -152.1, "PBE0-D3(BJ)": -155.1, "r²SCAN-D4": -183.5}, {"member": "Ir(CH2CHCH2)(CO)3 + N2H4 → Ir(CH2CHCH2)(NH2)2(CO)3", "note": "Its own record has doubts.", "ωB97M-V": -23.6, "PW6B95-D3(BJ)": -15.6, "PBE0-D3(BJ)": -12.9, "r²SCAN-D4": -37.3}, {"member": "Ir(EtCp) + N2H4 → Ir(EtCp)(NH2)2 (EtCp is ethylcyclopentadienyl, C7H9) (Ir(EtCp) as a triplet)", "note": "Its own record has doubts.", "ωB97M-V": -424.8, "PW6B95-D3(BJ)": -431.1, "PBE0-D3(BJ)": -431.9, "r²SCAN-D4": -452.5}, {"member": "Ir(EtCp)(CO) + N2H4 → Ir(EtCp)(NH2)2(CO) (EtCp is ethylcyclopentadienyl, C7H9) (Ir(EtCp)(CO) as a triplet)", "note": "Its own record has doubts.", "ωB97M-V": -219.0, "PW6B95-D3(BJ)": -215.3, "PBE0-D3(BJ)": -216.4, "r²SCAN-D4": -233.7}, {"member": "Ir(Me-amd)(CO) + N2H4 → Ir(Me-amd)(NH2)2(CO) (Me-amd is N,N'-dimethylacetamidinate, C4H9N2)", "note": "Its own record has doubts.", "ωB97M-V": -214.6, "PW6B95-D3(BJ)": -206.7, "PBE0-D3(BJ)": -213.2, "r²SCAN-D4": -242.3}, {"member": "Ir(Me-amd)(CO)2 + N2H4 → Ir(Me-amd)(NH2)2(CO)2 (Me-amd is N,N'-dimethylacetamidinate, C4H9N2)", "note": "Its own record has doubts.", "ωB97M-V": -52.5, "PW6B95-D3(BJ)": -38.3, "PBE0-D3(BJ)": -44.1, "r²SCAN-D4": -71.2}, {"member": "Ir(MeCp) + N2H4 → Ir(MeCp)(NH2)2 (MeCp is methylcyclopentadienyl, C6H7) (Ir(MeCp) as a triplet)", "note": "Its own record has doubts.", "ωB97M-V": -422.2, "PW6B95-D3(BJ)": -429.1, "PBE0-D3(BJ)": -430.1, "r²SCAN-D4": -450.9}, {"member": "Ir(acac) + N2H4 → Ir(acac)(NH2)2 (acac is acetylacetonate, C5H7O2) (Ir(acac)(NH2)2 as a triplet)", "note": "Its own record has doubts.", "ωB97M-V": -393.5, "PW6B95-D3(BJ)": -389.6, "PBE0-D3(BJ)": -400.2, "r²SCAN-D4": -429.7}, {"member": "Ir(acac)(CO) + N2H4 → Ir(acac)(NH2)2(CO) (acac is acetylacetonate, C5H7O2)", "note": "Its own record has doubts.", "ωB97M-V": -212.5, "PW6B95-D3(BJ)": -206.2, "PBE0-D3(BJ)": -212.1, "r²SCAN-D4": -242.1}, {"member": "Ir(acac)(CO)2 + N2H4 → Ir(acac)(NH2)2(CO)2 (acac is acetylacetonate, C5H7O2)", "note": "Its own record has doubts.", "ωB97M-V": -32.0, "PW6B95-D3(BJ)": -16.8, "PBE0-D3(BJ)": -21.2, "r²SCAN-D4": -46.7}, {"member": "Ir(acac)(cod) + N2H4 → Ir(acac)(NH2)2(cod) (acac is acetylacetonate, C5H7O2) (cod is 1,5-cyclooctadiene, C8H12)", "note": "Its own record has doubts.", "ωB97M-V": -37.2, "PW6B95-D3(BJ)": -25.1, "PBE0-D3(BJ)": -21.7, "r²SCAN-D4": -53.4}, {"member": "Ir(hfac)(CO) + N2H4 → Ir(hfac)(NH2)2(CO) (hfac is hexafluoroacetylacetonate, C5HO2F6)", "note": "Its own record has doubts.", "ωB97M-V": -224.0, "PW6B95-D3(BJ)": -217.6, "PBE0-D3(BJ)": -223.0, "r²SCAN-D4": -253.7}, {"member": "Ir(hfac)(CO)2 + N2H4 → Ir(hfac)(NH2)2(CO)2 (hfac is hexafluoroacetylacetonate, C5HO2F6)", "note": "Its own record has doubts.", "ωB97M-V": -38.4, "PW6B95-D3(BJ)": -23.0, "PBE0-D3(BJ)": -27.3, "r²SCAN-D4": -53.2}, {"member": "IrCl(CO)3 + N2H4 → Ir(NH2)2Cl(CO)3", "note": "Its own record has doubts.", "ωB97M-V": -39.4, "PW6B95-D3(BJ)": -26.2, "PBE0-D3(BJ)": -33.6, "r²SCAN-D4": -58.1}, {"member": "IrCl3 + N2H4 → Ir(NH2)2Cl3 (IrCl3 as a triplet)", "note": "Its own record has doubts.", "ωB97M-V": -271.7, "PW6B95-D3(BJ)": -271.8, "PBE0-D3(BJ)": -279.8, "r²SCAN-D4": -306.7}, {"member": "IrCp + N2H4 → Ir(NH2)2Cp (Cp is cyclopentadienyl, C5H5) (IrCp as a triplet)", "note": "Its own record has doubts.", "ωB97M-V": -417.5, "PW6B95-D3(BJ)": -426.7, "PBE0-D3(BJ)": -428.1, "r²SCAN-D4": -451.5}, {"member": "IrCp(CO) + N2H4 → Ir(NH2)2Cp(CO) (Cp is cyclopentadienyl, C5H5) (IrCp(CO) as a triplet)", "note": "Its own record has doubts.", "ωB97M-V": -207.0, "PW6B95-D3(BJ)": -203.5, "PBE0-D3(BJ)": -204.1, "r²SCAN-D4": -221.0}, {"member": "IrH(CO)3 + N2H4 → IrH(NH2)2(CO)3", "note": "Its own record has doubts.", "ωB97M-V": -76.4, "PW6B95-D3(BJ)": -60.1, "PBE0-D3(BJ)": -66.1, "r²SCAN-D4": -88.3}, {"member": "IrH(PF3)3 + N2H4 → IrH(NH2)2(PF3)3", "note": "Its own record has doubts.", "ωB97M-V": -87.7, "PW6B95-D3(BJ)": -75.6, "PBE0-D3(BJ)": -84.9, "r²SCAN-D4": -108.5}, {"member": "Mo(C6H6)(CO)2 + N2H4 → Mo(C6H6)(NH2)2(CO)2 (C6H6 is benzene, C6H6)", "note": "Its own record has doubts.", "ωB97M-V": -184.3, "PW6B95-D3(BJ)": -178.3, "PBE0-D3(BJ)": -178.8, "r²SCAN-D4": -211.6}, {"member": "Mo(CH2CHCH2)Cp(CO) + N2H4 → Mo(CH2CHCH2)(NH2)2Cp(CO) (Cp is cyclopentadienyl, C5H5)", "note": "Its own record has doubts.", "ωB97M-V": -152.5, "PW6B95-D3(BJ)": -153.0, "PBE0-D3(BJ)": -150.8, "r²SCAN-D4": -186.8}, {"member": "Mo(CH2CHCHCH2)2 + N2H4 → Mo(CH2CHCHCH2)2(NH2)2 (Mo(CH2CHCHCH2)2 as a triplet)", "note": "Its own record has doubts.", "ωB97M-V": -239.3, "PW6B95-D3(BJ)": -244.0, "PBE0-D3(BJ)": -234.4, "r²SCAN-D4": -268.5}, {"member": "Mo(EtCp)2 + N2H4 → Mo(EtCp)2(NH2)2 (EtCp is ethylcyclopentadienyl, C7H9) (Mo(EtCp)2 as a triplet)", "note": "Its own record has doubts.", "ωB97M-V": -173.6, "PW6B95-D3(BJ)": -187.8, "PBE0-D3(BJ)": -170.9, "r²SCAN-D4": -208.6}, {"member": "MoCl4 + N2H4 → Mo(NH2)2Cl4 (MoCl4 as a triplet)", "note": "Its own record has doubts.", "ωB97M-V": -40.3, "PW6B95-D3(BJ)": -73.1, "PBE0-D3(BJ)": -69.6, "r²SCAN-D4": -129.0}, {"member": "MoCp(CO)(NO) + N2H4 → Mo(NH2)2Cp(CO)(NO) (Cp is cyclopentadienyl, C5H5)", "note": "Its own record has doubts.", "ωB97M-V": -170.9, "PW6B95-D3(BJ)": -170.9, "PBE0-D3(BJ)": -169.5, "r²SCAN-D4": -202.2}, {"member": "MoCp2 + N2H4 → Mo(NH2)2Cp2 (Cp is cyclopentadienyl, C5H5) (MoCp2 as a triplet)", "ωB97M-V": -151.7, "PW6B95-D3(BJ)": -167.2, "PBE0-D3(BJ)": -153.1, "r²SCAN-D4": -188.4}, {"member": "MoHCp(CO)2 + N2H4 → MoH(NH2)2Cp(CO)2 (Cp is cyclopentadienyl, C5H5)", "ωB97M-V": -140.8, "PW6B95-D3(BJ)": -140.2, "PBE0-D3(BJ)": -139.3, "r²SCAN-D4": -169.5}, {"member": "MoI4 + N2H4 → Mo(NH2)2I4 (MoI4 as a triplet)", "note": "Its own record has doubts.", "ωB97M-V": -25.2, "PW6B95-D3(BJ)": -51.0, "PBE0-D3(BJ)": -45.6, "r²SCAN-D4": -76.5}, {"member": "NbCp(CO)3 + N2H4 → Nb(NH2)2Cp(CO)3 (Cp is cyclopentadienyl, C5H5)", "note": "Its own record has doubts.", "ωB97M-V": -214.3, "PW6B95-D3(BJ)": -200.2, "PBE0-D3(BJ)": -184.6, "r²SCAN-D4": -202.3}, {"member": "NbHCp2 + N2H4 → NbH(NH2)2Cp2 (Cp is cyclopentadienyl, C5H5) (NbHCp2 as a triplet)", "ωB97M-V": -179.3, "PW6B95-D3(BJ)": -196.3, "PBE0-D3(BJ)": -178.6, "r²SCAN-D4": -212.0}, {"member": "Ni(CO)3 + N2H4 → Ni(NH2)2(CO)3", "note": "Its own record has doubts.", "ωB97M-V": 47.8, "PW6B95-D3(BJ)": 56.8, "PBE0-D3(BJ)": 64.4, "r²SCAN-D4": 39.5}, {"member": "NiCl2 + N2H4 → Ni(NH2)2Cl2 (NiCl2 as a triplet)", "note": "Its own record has doubts.", "ωB97M-V": 52.2, "PW6B95-D3(BJ)": 39.6, "PBE0-D3(BJ)": 32.9, "r²SCAN-D4": -57.2}, {"member": "Pt(CH2CHCH2)2 + N2H4 → Pt(CH2CHCH2)2(NH2)2", "note": "Its own record has doubts.", "ωB97M-V": 32.9, "PW6B95-D3(BJ)": 35.1, "PBE0-D3(BJ)": 30.1, "r²SCAN-D4": -0.6}, {"member": "Pt(CH3)2 + N2H4 → Pt(CH3)2(NH2)2", "note": "Its own record has doubts.", "ωB97M-V": -108.0, "PW6B95-D3(BJ)": -104.3, "PBE0-D3(BJ)": -112.0, "r²SCAN-D4": -143.8}, {"member": "Pt(CH3)2(CO) + N2H4 → Pt(CH3)2(NH2)2(CO)", "note": "Its own record has doubts.", "ωB97M-V": -48.3, "PW6B95-D3(BJ)": -44.5, "PBE0-D3(BJ)": -52.7, "r²SCAN-D4": -85.6}, {"member": "Pt(CH3)2(CO)2 + N2H4 → Pt(CH3)2(NH2)2(CO)2", "ωB97M-V": 59.2, "PW6B95-D3(BJ)": 65.9, "PBE0-D3(BJ)": 61.3, "r²SCAN-D4": 33.1}, {"member": "Pt(CH3)2(cod) + N2H4 → Pt(CH3)2(NH2)2(cod) (cod is 1,5-cyclooctadiene, C8H12)", "note": "Its own record has doubts.", "ωB97M-V": 29.1, "PW6B95-D3(BJ)": 34.2, "PBE0-D3(BJ)": 43.9, "r²SCAN-D4": 16.5}, {"member": "Pt(acac)2 + N2H4 → Pt(acac)2(NH2)2 (acac is acetylacetonate, C5H7O2)", "note": "Its own record has doubts.", "ωB97M-V": -7.3, "PW6B95-D3(BJ)": -1.2, "PBE0-D3(BJ)": -11.9, "r²SCAN-D4": -51.2}, {"member": "PtCl2(CO) + N2H4 → Pt(NH2)2Cl2(CO)", "note": "Its own record has doubts.", "ωB97M-V": -25.2, "PW6B95-D3(BJ)": -22.9, "PBE0-D3(BJ)": -25.6, "r²SCAN-D4": -55.6}, {"member": "PtCl2(CO)2 + N2H4 → Pt(NH2)2Cl2(CO)2", "note": "Its own record has doubts.", "ωB97M-V": 71.7, "PW6B95-D3(BJ)": 81.3, "PBE0-D3(BJ)": 80.4, "r²SCAN-D4": 55.9}, {"member": "Rh(C2H4)(acac) + N2H4 → Rh(C2H4)(acac)(NH2)2 (acac is acetylacetonate, C5H7O2)", "note": "Its own record has doubts.", "ωB97M-V": -97.2, "PW6B95-D3(BJ)": -98.7, "PBE0-D3(BJ)": -101.0, "r²SCAN-D4": -153.8}, {"member": "Rh(C2H4)2(acac) + N2H4 → Rh(C2H4)2(acac)(NH2)2 (acac is acetylacetonate, C5H7O2)", "note": "Its own record has doubts.", "ωB97M-V": 17.0, "PW6B95-D3(BJ)": 25.7, "PBE0-D3(BJ)": 36.6, "r²SCAN-D4": -2.5}, {"member": "Rh(C2H4)Cp + N2H4 → Rh(C2H4)(NH2)2Cp (Cp is cyclopentadienyl, C5H5)", "note": "Its own record has doubts.", "ωB97M-V": -88.6, "PW6B95-D3(BJ)": -88.6, "PBE0-D3(BJ)": -89.9, "r²SCAN-D4": -134.7}, {"member": "Rh(CH2CHCH2)(CO) + N2H4 → Rh(CH2CHCH2)(NH2)2(CO)", "note": "Its own record has doubts.", "ωB97M-V": -97.3, "PW6B95-D3(BJ)": -96.3, "PBE0-D3(BJ)": -99.8, "r²SCAN-D4": -146.6}, {"member": "Rh(CH2CHCH2)(CO)2 + N2H4 → Rh(CH2CHCH2)(NH2)2(CO)2", "note": "Its own record has doubts.", "ωB97M-V": 39.3, "PW6B95-D3(BJ)": 46.8, "PBE0-D3(BJ)": 46.3, "r²SCAN-D4": 11.6}, {"member": "Rh(EtCp) + N2H4 → Rh(EtCp)(NH2)2 (EtCp is ethylcyclopentadienyl, C7H9) (Rh(EtCp) as a triplet)", "note": "Its own record has doubts.", "ωB97M-V": -237.1, "PW6B95-D3(BJ)": -249.7, "PBE0-D3(BJ)": -255.7, "r²SCAN-D4": -319.2}, {"member": "Rh(EtCp)(CO) + N2H4 → Rh(EtCp)(NH2)2(CO) (EtCp is ethylcyclopentadienyl, C7H9)", "note": "Its own record has doubts.", "ωB97M-V": -127.8, "PW6B95-D3(BJ)": -127.0, "PBE0-D3(BJ)": -132.5, "r²SCAN-D4": -174.3}, {"member": "Rh(Me-amd)(CO) + N2H4 → Rh(Me-amd)(NH2)2(CO) (Me-amd is N,N'-dimethylacetamidinate, C4H9N2)", "note": "Its own record has doubts.", "ωB97M-V": -100.4, "PW6B95-D3(BJ)": -102.2, "PBE0-D3(BJ)": -113.8, "r²SCAN-D4": -164.1}, {"member": "Rh(Me-amd)(CO)2 + N2H4 → Rh(Me-amd)(NH2)2(CO)2 (Me-amd is N,N'-dimethylacetamidinate, C4H9N2)", "note": "Its own record has doubts.", "ωB97M-V": 14.2, "PW6B95-D3(BJ)": 23.2, "PBE0-D3(BJ)": 22.1, "r²SCAN-D4": -17.3}, {"member": "Rh(MeCp) + N2H4 → Rh(MeCp)(NH2)2 (MeCp is methylcyclopentadienyl, C6H7) (Rh(MeCp) as a triplet)", "note": "Its own record has doubts.", "ωB97M-V": -233.8, "PW6B95-D3(BJ)": -247.0, "PBE0-D3(BJ)": -253.3, "r²SCAN-D4": -318.2}, {"member": "Rh(acac) + N2H4 → Rh(acac)(NH2)2 (acac is acetylacetonate, C5H7O2) (Rh(acac) as a triplet) (Rh(acac)(NH2)2 as a triplet)", "note": "Its own record has doubts.", "ωB97M-V": -234.4, "PW6B95-D3(BJ)": -250.2, "PBE0-D3(BJ)": -256.7, "r²SCAN-D4": -326.6}, {"member": "Rh(acac)(CO) + N2H4 → Rh(acac)(NH2)2(CO) (acac is acetylacetonate, C5H7O2)", "note": "Its own record has doubts.", "ωB97M-V": -106.1, "PW6B95-D3(BJ)": -102.0, "PBE0-D3(BJ)": -106.5, "r²SCAN-D4": -151.2}, {"member": "Rh(acac)(cod) + N2H4 → Rh(acac)(NH2)2(cod) (acac is acetylacetonate, C5H7O2) (cod is 1,5-cyclooctadiene, C8H12)", "note": "Its own record has doubts.", "ωB97M-V": 19.1, "PW6B95-D3(BJ)": 27.2, "PBE0-D3(BJ)": 37.2, "r²SCAN-D4": -4.2}, {"member": "Rh(hfac)(CO) + N2H4 → Rh(hfac)(NH2)2(CO) (hfac is hexafluoroacetylacetonate, C5HO2F6)", "note": "Its own record has doubts.", "ωB97M-V": -111.5, "PW6B95-D3(BJ)": -110.7, "PBE0-D3(BJ)": -117.0, "r²SCAN-D4": -169.0}, {"member": "Rh(hfac)(CO)2 + N2H4 → Rh(hfac)(NH2)2(CO)2 (hfac is hexafluoroacetylacetonate, C5HO2F6)", "note": "Its own record has doubts.", "ωB97M-V": 23.8, "PW6B95-D3(BJ)": 34.7, "PBE0-D3(BJ)": 34.5, "r²SCAN-D4": -6.0}, {"member": "RhCl(CO) + N2H4 → Rh(NH2)2Cl(CO) (RhCl(CO) as a triplet)", "note": "Its own record has doubts.", "ωB97M-V": -149.5, "PW6B95-D3(BJ)": -164.9, "PBE0-D3(BJ)": -165.1, "r²SCAN-D4": -232.2}, {"member": "RhCl(CO)2 + N2H4 → Rh(NH2)2Cl(CO)2", "note": "Its own record has doubts.", "ωB97M-V": -32.2, "PW6B95-D3(BJ)": -27.6, "PBE0-D3(BJ)": -26.8, "r²SCAN-D4": -66.2}, {"member": "RhCl(PF3) + N2H4 → Rh(NH2)2Cl(PF3) (RhCl(PF3) as a triplet)", "note": "Its own record has doubts.", "ωB97M-V": -162.2, "PW6B95-D3(BJ)": -177.3, "PBE0-D3(BJ)": -177.4, "r²SCAN-D4": -244.5}, {"member": "RhCl(PF3)2 + N2H4 → Rh(NH2)2Cl(PF3)2", "note": "Its own record has doubts.", "ωB97M-V": -43.5, "PW6B95-D3(BJ)": -41.6, "PBE0-D3(BJ)": -44.6, "r²SCAN-D4": -82.8}, {"member": "RhCl3 + N2H4 → Rh(NH2)2Cl3", "note": "Its own record has doubts.", "ωB97M-V": -121.4, "PW6B95-D3(BJ)": -139.8, "PBE0-D3(BJ)": -154.9, "r²SCAN-D4": -219.4}, {"member": "RhCp + N2H4 → Rh(NH2)2Cp (Cp is cyclopentadienyl, C5H5) (RhCp as a triplet)", "note": "Its own record has doubts.", "ωB97M-V": -222.7, "PW6B95-D3(BJ)": -236.9, "PBE0-D3(BJ)": -242.8, "r²SCAN-D4": -308.3}, {"member": "RhCp(CO) + N2H4 → Rh(NH2)2Cp(CO) (Cp is cyclopentadienyl, C5H5)", "note": "Its own record has doubts.", "ωB97M-V": -118.9, "PW6B95-D3(BJ)": -118.3, "PBE0-D3(BJ)": -123.3, "r²SCAN-D4": -165.9}, {"member": "RhH(CO)3 + N2H4 → RhH(NH2)2(CO)3", "note": "Its own record has doubts.", "ωB97M-V": -1.4, "PW6B95-D3(BJ)": 10.2, "PBE0-D3(BJ)": 9.2, "r²SCAN-D4": -27.3}, {"member": "Ru(C2H5)Cp(CO) + N2H4 → Ru(C2H5)(NH2)2Cp(CO) (Cp is cyclopentadienyl, C5H5)", "note": "Its own record has doubts.", "ωB97M-V": 5.1, "PW6B95-D3(BJ)": 2.6, "PBE0-D3(BJ)": 3.8, "r²SCAN-D4": -37.0}, {"member": "Ru(C6H6) + N2H4 → Ru(C6H6)(NH2)2 (C6H6 is benzene, C6H6) (Ru(C6H6) as a triplet)", "note": "Its own record has doubts.", "ωB97M-V": -302.8, "PW6B95-D3(BJ)": -312.7, "PBE0-D3(BJ)": -314.3, "r²SCAN-D4": -367.5}, {"member": "Ru(CH2CHCH2)2 + N2H4 → Ru(CH2CHCH2)2(NH2)2", "note": "Its own record has doubts.", "ωB97M-V": -160.7, "PW6B95-D3(BJ)": -167.9, "PBE0-D3(BJ)": -167.7, "r²SCAN-D4": -211.6}, {"member": "Ru(CH2CHCHCH2)(CO)2 + N2H4 → Ru(CH2CHCHCH2)(NH2)2(CO)2", "note": "Its own record has doubts.", "ωB97M-V": -80.7, "PW6B95-D3(BJ)": -77.1, "PBE0-D3(BJ)": -80.2, "r²SCAN-D4": -120.0}, {"member": "Ru(CH3)Cp(CO) + N2H4 → Ru(CH3)(NH2)2Cp(CO) (Cp is cyclopentadienyl, C5H5)", "note": "Its own record has doubts.", "ωB97M-V": -52.0, "PW6B95-D3(BJ)": -54.3, "PBE0-D3(BJ)": -57.5, "r²SCAN-D4": -96.2}, {"member": "Ru(CO)3 + N2H4 → Ru(NH2)2(CO)3", "note": "Its own record has doubts.", "ωB97M-V": -231.8, "PW6B95-D3(BJ)": -222.4, "PBE0-D3(BJ)": -229.0, "r²SCAN-D4": -265.5}, {"member": "Ru(CO)4 + N2H4 → Ru(NH2)2(CO)4", "note": "Its own record has doubts.", "ωB97M-V": -123.9, "PW6B95-D3(BJ)": -98.2, "PBE0-D3(BJ)": -97.8, "r²SCAN-D4": -122.0}, {"member": "Ru(Me-amd)2(CO) + N2H4 → Ru(Me-amd)2(NH2)2(CO) (Me-amd is N,N'-dimethylacetamidinate, C4H9N2)", "note": "Its own record has doubts. ", "ωB97M-V": 2.7, "PW6B95-D3(BJ)": 3.4, "PBE0-D3(BJ)": 5.8, "r²SCAN-D4": -50.7}, {"member": "Ru(PhEt) + N2H4 → Ru(PhEt)(NH2)2 (PhEt is ethylbenzene, C8H10) (Ru(PhEt) as a triplet)", "note": "Its own record has doubts.", "ωB97M-V": -311.0, "PW6B95-D3(BJ)": -321.0, "PBE0-D3(BJ)": -321.4, "r²SCAN-D4": -372.7}, {"member": "Ru(acac)2(CO) + N2H4 → Ru(acac)2(NH2)2(CO) (acac is acetylacetonate, C5H7O2)", "note": "Its own record has doubts.", "ωB97M-V": 2.1, "PW6B95-D3(BJ)": -2.2, "PBE0-D3(BJ)": -4.5, "r²SCAN-D4": -63.0}, {"member": "Ru(chd)(CO)2 + N2H4 → Ru(NH2)2(chd)(CO)2 (chd is 1,3-cyclohexadiene, C6H8)", "note": "Its own record has doubts.", "ωB97M-V": -87.9, "PW6B95-D3(BJ)": -83.2, "PBE0-D3(BJ)": -86.2, "r²SCAN-D4": -125.8}, {"member": "Ru(cod)(CO)2 + N2H4 → Ru(NH2)2(cod)(CO)2 (cod is 1,5-cyclooctadiene, C8H12)", "note": "Its own record has doubts.", "ωB97M-V": -113.6, "PW6B95-D3(BJ)": -95.8, "PBE0-D3(BJ)": -89.3, "r²SCAN-D4": -113.4}, {"member": "Ru(cymene) + N2H4 → Ru(cymene)(NH2)2 (cymene is p-cymene, C10H14) (Ru(cymene) as a triplet)", "note": "Its own record has doubts.", "ωB97M-V": -320.0, "PW6B95-D3(BJ)": -328.5, "PBE0-D3(BJ)": -330.0, "r²SCAN-D4": -380.7}, {"member": "Ru(dmbd)(CO)2 + N2H4 → Ru(dmbd)(NH2)2(CO)2 (dmbd is 2,3-dimethylbutadiene, C6H10)", "note": "Its own record has doubts.", "ωB97M-V": -70.6, "PW6B95-D3(BJ)": -67.6, "PBE0-D3(BJ)": -65.2, "r²SCAN-D4": -105.1}, {"member": "Ru(tmm)(CO)2 + N2H4 → Ru(NH2)2(tmm)(CO)2 (tmm is trimethylenemethane, C4H6) (Ru(NH2)2(tmm)(CO)2 as a triplet)", "note": "Its own record has doubts.", "ωB97M-V": 45.7, "PW6B95-D3(BJ)": 48.4, "PBE0-D3(BJ)": 36.9, "r²SCAN-D4": 2.9}, {"member": "RuCl2(CO)2 + N2H4 → Ru(NH2)2Cl2(CO)2", "note": "Its own record has doubts.", "ωB97M-V": -73.1, "PW6B95-D3(BJ)": -74.3, "PBE0-D3(BJ)": -70.5, "r²SCAN-D4": -109.1}, {"member": "RuCl4 + N2H4 → Ru(NH2)2Cl4 (Ru(NH2)2Cl4 as a triplet)", "note": "Its own record has doubts.", "ωB97M-V": 3.7, "PW6B95-D3(BJ)": -10.5, "PBE0-D3(BJ)": -23.0, "r²SCAN-D4": -73.3}, {"member": "TaHCp2 + N2H4 → TaH(NH2)2Cp2 (Cp is cyclopentadienyl, C5H5) (TaHCp2 as a triplet)", "note": "Its own record has doubts.", "ωB97M-V": -251.2, "PW6B95-D3(BJ)": -262.3, "PBE0-D3(BJ)": -240.6, "r²SCAN-D4": -265.6}, {"member": "W(CO)5 + N2H4 → W(NH2)2(CO)5", "note": "Its own record has doubts.", "ωB97M-V": -122.9, "PW6B95-D3(BJ)": -102.4, "PBE0-D3(BJ)": -95.5, "r²SCAN-D4": -112.5}, {"member": "WCp2 + N2H4 → W(NH2)2Cp2 (Cp is cyclopentadienyl, C5H5) (WCp2 as a triplet)", "note": "Its own record has doubts.", "ωB97M-V": -240.2, "PW6B95-D3(BJ)": -251.5, "PBE0-D3(BJ)": -235.9, "r²SCAN-D4": -257.9}], "agreement": {"margin": 4.0, "all methods": {"on_each_member's_sign": {"agree": 78, "disagree": 9, "too_close_to_tell": 7}, "on_each_pair's_order": {"agree": 3892, "disagree": 302, "too_close_to_tell": 177}}, "PW6B95-D3(BJ) against ωB97M-V": {"on_each_member's_sign": {"agree": 86, "disagree": 1, "too_close_to_tell": 7}, "on_each_pair's_order": {"agree": 4133, "disagree": 71, "too_close_to_tell": 167}, "mean_difference": -0.377, "mean_absolute_difference_as_percent_of_the_mean_size": 7.7, "mean_absolute_difference_in_changes_between_members_as_percent_of_their_mean_size": 9.9}, "PBE0-D3(BJ) against ωB97M-V": {"on_each_member's_sign": {"agree": 87, "disagree": 1, "too_close_to_tell": 6}, "on_each_pair's_order": {"agree": 4097, "disagree": 115, "too_close_to_tell": 159}, "mean_difference": -1.47, "mean_absolute_difference_as_percent_of_the_mean_size": 9.0, "mean_absolute_difference_in_changes_between_members_as_percent_of_their_mean_size": 12.0}, "r²SCAN-D4 against ωB97M-V": {"on_each_member's_sign": {"agree": 80, "disagree": 6, "too_close_to_tell": 8}, "on_each_pair's_order": {"agree": 3920, "disagree": 285, "too_close_to_tell": 166}, "mean_difference": -42.5, "mean_absolute_difference_as_percent_of_the_mean_size": 36.2, "mean_absolute_difference_in_changes_between_members_as_percent_of_their_mean_size": 24.6}}}, {"quantity": "the enthalpy of the fastest path's highest saddle over the free reactants at 298 K, in kJ/mol", "methods_and_checks": ["Single points in def2-TZVPD in PySCF, on ωB97X-D3(BJ) structures (or in a few cases ωB97X-V's) that the learned potential OrbMol-v2 proposed, with harmonic thermal terms. Each is one reaction of free molecules in the gas, which was listed by rule, and the pair may react faster in another way. Against measurements on small molecules, ωB97M-V missed three of our five marks. Its reaction enthalpies are off by 7 kJ/mol on average (8%) in 27 cases with no transition metal, which passed, and by 20 (24%) in 14 with one, which missed. Its 16 rates of abstraction are off threefold on average, which passed. Its 12 other rates are off twentyfold, and their changes between like cases by 106%, which missed. The worst are its only two of transition metals: Ti(NMe2)4 with NH3 is ten million times too slow, for no known reason, and Fe(CO)4 with H2, which changes spin, 20,000 times too fast. Its 20 activation energies are off by 7 kJ/mol (42%), which missed. In that order CCSD(T), which lacks that Ti case, is off by 6%, 16%, elevenfold, eightfold and 21%. Four more cases have no calculated rate. Nearly all the rates are of silanes and germanes, and none is of Mo, W, Ru, Rh or Ir, nor of an exchange between centres, a silylation, an addition to an oxo or a transfer of O."], "members": [{"member": "Co(CO)3 + N2H4 → Co(NH2)2(CO)3", "note": "Its own record has doubts.", "ωB97M-V": 100.7, "PW6B95-D3(BJ)": 93.5, "PBE0-D3(BJ)": 89.4, "r²SCAN-D4": 24.2}, {"member": "Cu(acac) + N2H4 → Cu(acac)(NH2)2 (acac is acetylacetonate, C5H7O2)", "note": "Its own record has doubts.", "ωB97M-V": 49.4, "PW6B95-D3(BJ)": 37.3, "PBE0-D3(BJ)": 31.9, "r²SCAN-D4": -30.6}, {"member": "Cu(hfac) + N2H4 → Cu(hfac)(NH2)2 (hfac is hexafluoroacetylacetonate, C5HO2F6)", "note": "Its own record has doubts.", "ωB97M-V": 33.9, "PW6B95-D3(BJ)": 21.3, "PBE0-D3(BJ)": 16.3, "r²SCAN-D4": -50.1}, {"member": "CuCl + N2H4 → Cu(NH2)2Cl", "note": "Its own record has doubts.", "ωB97M-V": 17.2, "PW6B95-D3(BJ)": 3.9, "PBE0-D3(BJ)": -3.3, "r²SCAN-D4": -76.6}, {"member": "CuI + N2H4 → Cu(NH2)2I", "note": "Its own record has doubts.", "ωB97M-V": 31.8, "PW6B95-D3(BJ)": 19.6, "PBE0-D3(BJ)": 11.3, "r²SCAN-D4": -63.4}, {"member": "Ir(CH2CHCH2)(CO)3 + N2H4 → Ir(CH2CHCH2)(NH2)2(CO)3", "note": "Its own record has doubts.", "ωB97M-V": 246.2, "PW6B95-D3(BJ)": 234.9, "PBE0-D3(BJ)": 252.6, "r²SCAN-D4": 221.1}, {"member": "Ir(Me-amd)(CO)2 + N2H4 → Ir(Me-amd)(NH2)2(CO)2 (Me-amd is N,N'-dimethylacetamidinate, C4H9N2)", "note": "Its own record has doubts.", "ωB97M-V": 201.4, "PW6B95-D3(BJ)": 195.0, "PBE0-D3(BJ)": 190.1, "r²SCAN-D4": 152.4}, {"member": "Ir(acac)(CO) + N2H4 → Ir(acac)(NH2)2(CO) (acac is acetylacetonate, C5H7O2)", "note": "Its own record has doubts.", "ωB97M-V": 11.8, "PW6B95-D3(BJ)": 2.7, "PBE0-D3(BJ)": -0.8, "r²SCAN-D4": -35.3}, {"member": "Ir(acac)(CO)2 + N2H4 → Ir(acac)(NH2)2(CO)2 (acac is acetylacetonate, C5H7O2)", "note": "Its own record has doubts.", "ωB97M-V": 208.7, "PW6B95-D3(BJ)": 198.5, "PBE0-D3(BJ)": 197.5, "r²SCAN-D4": 161.8}, {"member": "Ir(acac)(cod) + N2H4 → Ir(acac)(NH2)2(cod) (acac is acetylacetonate, C5H7O2) (cod is 1,5-cyclooctadiene, C8H12)", "note": "Its own record has doubts.", "ωB97M-V": 182.2, "PW6B95-D3(BJ)": 172.3, "PBE0-D3(BJ)": 169.2, "r²SCAN-D4": 133.2}, {"member": "Ir(hfac)(CO) + N2H4 → Ir(hfac)(NH2)2(CO) (hfac is hexafluoroacetylacetonate, C5HO2F6)", "note": "Its own record has doubts.", "ωB97M-V": -6.4, "PW6B95-D3(BJ)": -16.5, "PBE0-D3(BJ)": -20.5, "r²SCAN-D4": -56.5}, {"member": "Ir(hfac)(CO)2 + N2H4 → Ir(hfac)(NH2)2(CO)2 (hfac is hexafluoroacetylacetonate, C5HO2F6)", "note": "Its own record has doubts.", "ωB97M-V": 179.8, "PW6B95-D3(BJ)": 170.5, "PBE0-D3(BJ)": 172.1, "r²SCAN-D4": 135.9}, {"member": "IrCl3 + N2H4 → Ir(NH2)2Cl3 (IrCl3 as a triplet)", "note": "Its own record has doubts.", "ωB97M-V": -35.8, "PW6B95-D3(BJ)": -38.6, "PBE0-D3(BJ)": -44.5, "r²SCAN-D4": -69.3}, {"member": "MoCl4 + N2H4 → Mo(NH2)2Cl4 (MoCl4 as a triplet)", "note": "Its own record has doubts.", "ωB97M-V": 63.8, "PW6B95-D3(BJ)": 44.5, "PBE0-D3(BJ)": 43.8, "r²SCAN-D4": 1.8}, {"member": "NiCl2 + N2H4 → Ni(NH2)2Cl2 (NiCl2 as a triplet)", "note": "Its own record has doubts.", "ωB97M-V": 92.1, "PW6B95-D3(BJ)": 92.7, "PBE0-D3(BJ)": 82.4, "r²SCAN-D4": 39.8}, {"member": "Pt(CH2CHCH2)2 + N2H4 → Pt(CH2CHCH2)2(NH2)2", "note": "Its own record has doubts.", "ωB97M-V": 223.2, "PW6B95-D3(BJ)": 214.3, "PBE0-D3(BJ)": 211.4, "r²SCAN-D4": 173.3}, {"member": "Pt(CH3)2 + N2H4 → Pt(CH3)2(NH2)2", "note": "Its own record has doubts.", "ωB97M-V": 63.4, "PW6B95-D3(BJ)": 56.3, "PBE0-D3(BJ)": 49.6, "r²SCAN-D4": 9.9}, {"member": "Pt(CH3)2(CO) + N2H4 → Pt(CH3)2(NH2)2(CO)", "note": "Its own record has doubts.", "ωB97M-V": 141.2, "PW6B95-D3(BJ)": 137.5, "PBE0-D3(BJ)": 133.2, "r²SCAN-D4": 96.5}, {"member": "Pt(CH3)2(cod) + N2H4 → Pt(CH3)2(NH2)2(cod) (cod is 1,5-cyclooctadiene, C8H12)", "note": "Its own record has doubts.", "ωB97M-V": 270.5, "PW6B95-D3(BJ)": 259.4, "PBE0-D3(BJ)": 263.0, "r²SCAN-D4": 228.2}, {"member": "Pt(acac)2 + N2H4 → Pt(acac)2(NH2)2 (acac is acetylacetonate, C5H7O2)", "note": "Its own record has doubts.", "ωB97M-V": 240.3, "PW6B95-D3(BJ)": 230.9, "PBE0-D3(BJ)": 231.0, "r²SCAN-D4": 196.9}, {"member": "PtCl2(CO) + N2H4 → Pt(NH2)2Cl2(CO)", "note": "Its own record has doubts.", "ωB97M-V": 53.9, "PBE0-D3(BJ)": 45.7, "r²SCAN-D4": 9.7}, {"member": "Rh(C2H4)(acac) + N2H4 → Rh(C2H4)(acac)(NH2)2 (acac is acetylacetonate, C5H7O2)", "note": "Its own record has doubts.", "ωB97M-V": 52.9, "PW6B95-D3(BJ)": 43.5, "PBE0-D3(BJ)": 39.0, "r²SCAN-D4": -9.8}, {"member": "Rh(C2H4)2(acac) + N2H4 → Rh(C2H4)2(acac)(NH2)2 (acac is acetylacetonate, C5H7O2)", "note": "Its own record has doubts.", "ωB97M-V": 208.5, "PW6B95-D3(BJ)": 195.4, "PBE0-D3(BJ)": 194.8, "r²SCAN-D4": 149.3}, {"member": "Rh(CH2CHCH2)(CO) + N2H4 → Rh(CH2CHCH2)(NH2)2(CO)", "note": "Its own record has doubts.", "ωB97M-V": 73.2, "PW6B95-D3(BJ)": 66.3, "PBE0-D3(BJ)": 60.1, "r²SCAN-D4": 10.4}, {"member": "Rh(CH2CHCH2)(CO)2 + N2H4 → Rh(CH2CHCH2)(NH2)2(CO)2", "note": "Its own record has doubts.", "ωB97M-V": 205.7, "PW6B95-D3(BJ)": 194.2, "PBE0-D3(BJ)": 191.6, "r²SCAN-D4": 146.3}, {"member": "Rh(Me-amd)(CO)2 + N2H4 → Rh(Me-amd)(NH2)2(CO)2 (Me-amd is N,N'-dimethylacetamidinate, C4H9N2)", "note": "Its own record has doubts.", "ωB97M-V": 209.5, "PW6B95-D3(BJ)": 200.3, "PBE0-D3(BJ)": 197.3, "r²SCAN-D4": 155.5}, {"member": "Rh(acac) + N2H4 → Rh(acac)(NH2)2 (acac is acetylacetonate, C5H7O2) (Rh(acac) as a triplet) (Rh(acac)(NH2)2 as a triplet)", "note": "Its own record has doubts.", "ωB97M-V": 20.1, "PW6B95-D3(BJ)": 5.0, "PBE0-D3(BJ)": 2.5, "r²SCAN-D4": -48.0}, {"member": "Rh(acac)(CO) + N2H4 → Rh(acac)(NH2)2(CO) (acac is acetylacetonate, C5H7O2)", "note": "Its own record has doubts.", "ωB97M-V": 49.8, "PW6B95-D3(BJ)": 39.9, "PBE0-D3(BJ)": 36.2, "r²SCAN-D4": -10.0}, {"member": "Rh(acac)(cod) + N2H4 → Rh(acac)(NH2)2(cod) (acac is acetylacetonate, C5H7O2) (cod is 1,5-cyclooctadiene, C8H12)", "note": "Its own record has doubts.", "ωB97M-V": 210.6, "PW6B95-D3(BJ)": 198.2, "PBE0-D3(BJ)": 198.9, "r²SCAN-D4": 154.3}, {"member": "Rh(hfac)(CO) + N2H4 → Rh(hfac)(NH2)2(CO) (hfac is hexafluoroacetylacetonate, C5HO2F6)", "note": "Its own record has doubts.", "ωB97M-V": 35.5, "PW6B95-D3(BJ)": 24.3, "PBE0-D3(BJ)": 19.8, "r²SCAN-D4": -29.8}, {"member": "Rh(hfac)(CO)2 + N2H4 → Rh(hfac)(NH2)2(CO)2 (hfac is hexafluoroacetylacetonate, C5HO2F6)", "note": "Its own record has doubts.", "ωB97M-V": 197.4, "PW6B95-D3(BJ)": 186.2, "PBE0-D3(BJ)": 188.9, "r²SCAN-D4": 144.4}, {"member": "RhCl(CO)2 + N2H4 → Rh(NH2)2Cl(CO)2", "note": "Its own record has doubts.", "ωB97M-V": 66.5, "PW6B95-D3(BJ)": 57.7, "PBE0-D3(BJ)": 57.1, "r²SCAN-D4": 11.7}, {"member": "RhCl(PF3)2 + N2H4 → Rh(NH2)2Cl(PF3)2", "note": "Its own record has doubts.", "ωB97M-V": 61.3, "PW6B95-D3(BJ)": 52.7, "PBE0-D3(BJ)": 50.8, "r²SCAN-D4": 7.0}, {"member": "RhCl3 + N2H4 → Rh(NH2)2Cl3", "note": "Its own record has doubts.", "ωB97M-V": 5.6, "PW6B95-D3(BJ)": -2.1, "PBE0-D3(BJ)": -13.1, "r²SCAN-D4": -61.7}, {"member": "RhH(CO)3 + N2H4 → RhH(NH2)2(CO)3", "note": "Its own record has doubts.", "ωB97M-V": 222.5, "PW6B95-D3(BJ)": 215.9, "PBE0-D3(BJ)": 224.2, "r²SCAN-D4": 183.3}, {"member": "Ru(CH2CHCH2)2 + N2H4 → Ru(CH2CHCH2)2(NH2)2", "note": "Its own record has doubts.", "ωB97M-V": 27.2, "PW6B95-D3(BJ)": 20.6, "PBE0-D3(BJ)": 17.1, "r²SCAN-D4": -23.6}, {"member": "Ru(CO)3 + N2H4 → Ru(NH2)2(CO)3", "note": "Its own record has doubts.", "ωB97M-V": -0.9, "PW6B95-D3(BJ)": -8.7, "PBE0-D3(BJ)": -13.7, "r²SCAN-D4": -54.1}, {"member": "Ru(Me-amd)2(CO) + N2H4 → Ru(Me-amd)2(NH2)2(CO) (Me-amd is N,N'-dimethylacetamidinate, C4H9N2)", "note": "Its own record has doubts.", "ωB97M-V": 162.1, "PW6B95-D3(BJ)": 150.6, "PBE0-D3(BJ)": 152.9, "r²SCAN-D4": 103.9}, {"member": "Ru(acac)2(CO) + N2H4 → Ru(acac)2(NH2)2(CO) (acac is acetylacetonate, C5H7O2)", "note": "Its own record has doubts.", "ωB97M-V": 121.1, "PW6B95-D3(BJ)": 114.0, "PBE0-D3(BJ)": 110.7, "r²SCAN-D4": 62.8}, {"member": "Ru(tmm)(CO)2 + N2H4 → Ru(NH2)2(tmm)(CO)2 (tmm is trimethylenemethane, C4H6) (Ru(NH2)2(tmm)(CO)2 as a triplet)", "note": "Its own record has doubts.", "ωB97M-V": 186.0, "PW6B95-D3(BJ)": 173.6, "PBE0-D3(BJ)": 175.2, "r²SCAN-D4": 133.7}, {"member": "RuCl2(CO)2 + N2H4 → Ru(NH2)2Cl2(CO)2", "note": "Its own record has doubts.", "ωB97M-V": 37.1, "PW6B95-D3(BJ)": 31.6, "PBE0-D3(BJ)": 36.3, "r²SCAN-D4": -1.2}, {"member": "RuCl4 + N2H4 → Ru(NH2)2Cl4 (Ru(NH2)2Cl4 as a triplet)", "note": "Its own record has doubts.", "ωB97M-V": 59.3, "PW6B95-D3(BJ)": 40.4, "PBE0-D3(BJ)": 30.4, "r²SCAN-D4": -26.3}], "agreement": {"margin": 4.0, "all methods": {"on_each_member's_sign": {"agree": 27, "disagree": 12, "too_close_to_tell": 3}, "on_each_pair's_order": {"agree": 780, "disagree": 27, "too_close_to_tell": 54}}, "PBE0-D3(BJ) against ωB97M-V": {"on_each_member's_sign": {"agree": 37, "disagree": 1, "too_close_to_tell": 4}, "on_each_pair's_order": {"agree": 812, "disagree": 6, "too_close_to_tell": 43}, "mean_difference": -11.9, "mean_absolute_difference_as_percent_of_the_mean_size": 11.1, "mean_absolute_difference_in_changes_between_members_as_percent_of_their_mean_size": 6.3}, "r²SCAN-D4 against ωB97M-V": {"on_each_member's_sign": {"agree": 27, "disagree": 12, "too_close_to_tell": 3}, "on_each_pair's_order": {"agree": 785, "disagree": 27, "too_close_to_tell": 49}, "mean_difference": -56.6, "mean_absolute_difference_as_percent_of_the_mean_size": 51.0, "mean_absolute_difference_in_changes_between_members_as_percent_of_their_mean_size": 16.6}, "PW6B95-D3(BJ) against ωB97M-V": {"on_each_member's_sign": {"agree": 37, "disagree": 0, "too_close_to_tell": 4}, "on_each_pair's_order": {"agree": 775, "disagree": 0, "too_close_to_tell": 45}, "mean_difference": -9.68, "mean_absolute_difference_as_percent_of_the_mean_size": 8.6, "mean_absolute_difference_in_changes_between_members_as_percent_of_their_mean_size": 4.0}}}]}